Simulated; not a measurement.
{"series": "The size of Sc on a site of In in crystals with a gap, at the charge 0", "what_changes": "the host", "about": "These values are gathered from the members' own records, and the series may have further members that aren't given here. A pair of members is compared in the methods that have both. The methods disagree on it if two put it in opposite orders, each by more than any stated margin, and it's otherwise too close to tell if one is within that margin. Signs are counted likewise. A percentage is null where the mean size is within the margin. Agreement between methods doesn't show that they're right.", "quantities": [{"quantity": "the relaxation volume, in Å³", "methods_and_checks": ["Plane-wave PAW DFT, from supercells' stresses, with each method on its own lattice. Against measurements, and as a share of their mean size, HSE06 missed the volumes of 12 dopants in Si, Ge, GaAs and diamond by 20% on average, the pressure shifts of 16 levels in Si, Ge, GaAs and InP by 19%, and the traceless dipoles of 6 defects in Si and diamond by 26%, with every clear sign right. Most of those levels' shifts are largely the band's own. No other host was checked, and so no oxide or nitride."], "members": [{"member": "bixbyite In2O3", "HSE06": -2.7, "DD-r²SCAN": -2.4, "r²SCAN": -2.8, "HSEsol": -2.6}, {"member": "zinc-blende InP", "HSE06": 1.3, "DD-r²SCAN": 1.4, "r²SCAN": 1.1}], "agreement": {"margin": 0.7, "all methods": {"on_each_member's_sign": {"agree": 2, "disagree": 0}, "on_each_pair's_order": {"agree": 1, "disagree": 0}}, "DD-r²SCAN against HSE06": {"on_each_member's_sign": {"agree": 2, "disagree": 0}, "on_each_pair's_order": {"agree": 1, "disagree": 0}, "mean_difference": 0.2, "mean_absolute_difference_as_percent_of_the_mean_size": 10.0, "mean_absolute_difference_in_changes_between_members_as_percent_of_their_mean_size": 5.0}, "r²SCAN against HSE06": {"on_each_member's_sign": {"agree": 2, "disagree": 0}, "on_each_pair's_order": {"agree": 1, "disagree": 0}, "mean_difference": -0.15, "mean_absolute_difference_as_percent_of_the_mean_size": 7.5, "mean_absolute_difference_in_changes_between_members_as_percent_of_their_mean_size": 2.5}}}]}